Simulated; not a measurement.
{"reaction": "ZrCl4 + PH3 → Zr(PH2)Cl3 + HCl", "what": "Protolysis in the gas: the PH2 of PH3 takes the place of Cl on Zr, and that leaves with its H.", "about": "One reaction of two uncharged molecules in the gas. The first is a precursor for atomic layer or chemical vapour deposition, a fragment of one or the product of its earlier exchanges, and the other a co-reactant, etchant, by-product or radical that it may meet. Such reactions run where doses overlap, and are only analogues of those on a surface. The reaction was listed by rule, so the same pair may react faster in another way, and its molecules may never have been made. Each is taken as a monomer, though some, such as BH3 and many of Al's, dimerise. Formulas show which atoms are joined, and no multiple bonds.", "method": {"program": "PySCF 2.15.1, in Gaussian basis sets with density fitting. Elements beyond Kr have scalar-relativistic core potentials, and lighter ones no relativity.", "search": "The learned potential OrbMol-v2 searched each molecule's shapes, conformers and spins. It sought the path from random guesses with the bonds half made, and by drawing the free molecules together, and followed each saddle down on both sides. Isomers of one complex are taken to interconvert freely.", "structures": "The lowest few forms of each molecule and the lowest path's saddles were relaxed in ωB97X-D3(BJ), in def2-TZVP with def2-SVP on C and H. So were that path's intermediates, and the reactants' complex and the deepest one where the potential binds them by over 34 kJ/mol, in one whole spin. That functional also gave the harmonic vibrations (by finite differences), the dipoles, the Mayer bond orders and the Hirshfeld charges, whose free atoms are spherical, spin-restricted Hartree–Fock ones.", "energies": "Single points on those structures in def2-TZVPD, with no counterpoise correction. ωB97M-V is the main method, and each molecule has the spin that is lowest in it. Open shells are unrestricted, and so is a singlet saddle, pair's complex or molecule with a partly filled d shell, where ωB97X-D3(BJ) finds that lower. Those states were tested for stability only in that functional, from which the others start. The d⁰ molecules of Cr, Ru and Os were tested too, unless a doubt says otherwise, but are taken as open shells only where all four functionals prefer that by 8 kJ/mol or more, since exact exchange favours it. Other singlet molecules are restricted and untested. r²SCAN has no exact exchange, and usually puts barriers too low. Spin–orbit coupling is left out, but for the levels of free O, OH and halogen atoms, which are from separate first-order PBE0 runs in our DFT code.", "CCSD(T)": "On restricted Hartree–Fock orbitals with a frozen core, in def2-TZVPP, plus MP2's change on going to def2-QZVPP. It isn't extrapolated to a complete basis. Transition metals' outer s and p shells, and the d shells of Ga to Br and In to I, are correlated in these valence bases with no counterpoise correction, which overbinds their saddles and complexes (by up to 26 kJ/mol, or 39%, in a few tests in MP2).", "thermal_terms": "Ideal gases at 1 bar, of rigid rotors with unscaled harmonic vibrations, each in one conformer. The entropy of modes under about 100 cm⁻¹ is damped by Grimme's formula. All the methods share these terms.", "rates": "Transition-state theory from the free reactants over each saddle, with Eckart's tunnelling. That is in series with their meeting, as hard spheres 5 Å across, and with the products' parting, by detailed balance with such a meeting (or for a single product, with its falling apart at kT/h). They're forward rates, in the limit of high pressure, with any complex in a steady state. An error of 10 kJ/mol changes one eightfold at 300 °C. The shared entropies' error can be tenfold too, and isn't in the spread."}, "known_errors": ["Against measurements on small molecules, ωB97M-V missed three of our five marks. Its reaction enthalpies are off by 7 kJ/mol on average (8%) in 27 cases with no transition metal, which passed, and by 20 (24%) in 14 with one, which missed. Its 16 rates of abstraction are off threefold on average, which passed. Its 12 other rates are off twentyfold, and their changes between like cases by 106%, which missed. The worst are its only two of transition metals: Ti(NMe2)4 with NH3 is ten million times too slow, for no known reason, and Fe(CO)4 with H2, which changes spin, 20,000 times too fast. Its 20 activation energies are off by 7 kJ/mol (42%), which missed. In that order CCSD(T), which lacks that Ti case, is off by 6%, 16%, elevenfold, eightfold and 21%. Four more cases have no calculated rate. Nearly all the rates are of silanes and germanes, and none is of Mo, W, Ru, Rh or Ir, nor of an exchange between centres, a silylation, an addition to an oxo or a transfer of O.", "In 47 random cases with a rate, most of them small, a separate search from other random starts gave one over ten times higher in 1 (2%), by 300,000 times, and over ten times lower in 2.", "DFT refines only the potential's lowest saddle for a stage, unless that fails. "], "molecules": {"ZrCl4": {"spin": "singlet", "reacting_bonds": ["Zr–Cl 2.31 Å, order 1.12"], "charges_e": ["Zr +0.63"], "dipole_D": 0.01, "symmetry_number": 12}, "PH3": {"spin": "singlet", "reacting_bonds": ["H–P 1.42 Å, order 0.98"], "dipole_D": 0.72, "symmetry_number": 3}, "Zr(PH2)Cl3": {"spin": "singlet", "reacting_bonds": ["Zr–P 2.53 Å, order 1.11"], "charges_e": ["Zr +0.58"], "dipole_D": 0.44, "symmetry_number": 1}, "HCl": {"spin": "singlet", "reacting_bonds": ["H–Cl 1.28 Å, order 0.99"], "dipole_D": 1.26, "symmetry_number": 1}}, "reaction_enthalpy_at_298_K_kJ_mol": {"ωB97M-V": 142.4, "PW6B95-D3(BJ)": 140.4, "PBE0-D3(BJ)": 135.2, "r²SCAN-D4": 141.8, "CCSD(T)": 141.4, "range": "7.2 kJ/mol, 5% of their mean size", "signs": "agree"}, "of_which_zero_point_kJ_mol": -6.2, "reaction_entropy_at_298_K_J_mol_K": 21.9, "ωB97M-V_reaction_free_energy_at_1_bar_kJ_mol": {"100 °C": 134.4, "200 °C": 132.1, "300 °C": 129.7, "400 °C": 127.1}, "paths": [{"whole_spin": "singlet", "tries": 192, "path": "The lowest found. A lower one may exist.", "stages": [{"saddle_between": "the reactants' complex and the products' complex, by descents in DFT", "imaginary_mode_cm-1": "580i", "enthalpy_over_the_free_reactants_at_298_K_kJ_mol": {"ωB97M-V": 148.8, "PW6B95-D3(BJ)": 141.7, "PBE0-D3(BJ)": 126.1, "r²SCAN-D4": 130.1, "CCSD(T)": 148.1, "range": "22.7 kJ/mol, 16% of their mean size", "signs": "agree"}, "of_which_zero_point_kJ_mol": -4.0, "entropy_at_298_K_J_mol_K": -127.7, "parting": ["Zr–Cl 2.72 Å, order 0.45", "H–P 1.83 Å, order 0.34"], "forming": ["Zr–P 2.64 Å, order 0.82", "H–Cl 1.44 Å, order 0.60"], "charge_on_the_first_reactants_atoms_e": -0.06, "structure_Å": "Zr 0.00 0.00 0.00; Cl 0.81 0.00 2.17; Cl -1.96 -1.22 0.20; Cl 1.19 -1.21 -1.59; Cl 1.66 2.08 -0.56; P -1.33 2.18 -0.67; H -1.51 1.98 -2.06; H 0.39 2.77 -0.50; H -2.67 2.21 -0.24"}], "lowest_complexes_found": [{"what": "the reactants' complex", "enthalpy_over_the_free_reactants_at_298_K_kJ_mol": {"ωB97M-V": -37.0, "PW6B95-D3(BJ)": -39.2, "PBE0-D3(BJ)": -44.0, "r²SCAN-D4": -37.6, "range": "7.0 kJ/mol, 18% of their mean size", "signs": "agree"}, "entropy_at_298_K_J_mol_K": -135.9, "parting": ["Zr–Cl 2.35 Å, order 1.05", "H–P 1.41 Å, order 0.95"], "forming": ["Zr–P 2.80 Å, order 0.45", "H–Cl 3.63 Å, order 0.00"], "charge_on_the_first_reactants_atoms_e": -0.23}]}], "rates": {"°C": [100, 200, 300, 400], "log10_rate_constant_cm3_per_molecule_and_s": {"ωB97M-V": [-33.9, -29.3, -26.3, -24.2], "PW6B95-D3(BJ)": [-32.9, -28.5, -25.7, -23.6], "PBE0-D3(BJ)": [-30.8, -26.9, -24.3, -22.4], "r²SCAN-D4": [-31.3, -27.3, -24.6, -22.7], "CCSD(T)": [-33.8, -29.2, -26.3, -24.1], "range": [3.1, 2.4, 2.0, 1.8]}, "ωB97M-V_log10_chance_per_collision": [-24.5, -20.0, -17.0, -14.9], "ωB97M-V_limited_at_300_°C_by": "a saddle", "ωB97M-V_tunnelling_factor_at_the_highest_saddle": [1.2, 1.1, 1.1, 1.1]}, "run_times": ["search over shapes, conformers and spins, with the learned potential OrbMol-v2, 4 runs (2 to 7 atoms): 10 to 31 s each on 4 vCPUs (AMD EPYC, Intel Xeon).", "ωB97X-D3(BJ) relaxations and vibrations, and single points in four functionals, in PySCF, 2 runs (5 to 7 atoms): 164 to 193 s each on 8 vCPUs (AMD EPYC, Intel Xeon).", "ωB97X-D3(BJ) relaxations and vibrations, and single points in four functionals, in PySCF, 2 runs (2 to 4 atoms): 8 to 21 s each on 4 vCPUs (AMD EPYC).", "search for a reaction's path, with the learned potential OrbMol-v2, 2 runs (9 atoms): 122 to 395 s each on 16 vCPUs (AMD EPYC, Intel Xeon).", "ωB97X-D3(BJ) saddle search and vibrations, and single points in four functionals, in PySCF (9 atoms): 1,743 s on 8 vCPUs (AMD EPYC).", "ωB97X-D3(BJ) relaxation of a complex, its vibrations, and single points in four functionals, in PySCF (9 atoms): 396 s on 8 vCPUs (AMD EPYC).", "CCSD(T) in a triple-zeta basis, and MP2 in that and a quadruple-zeta one, in PySCF (9 atoms): 1,002 s on 16 vCPUs (AMD EPYC).", "CCSD(T) in a triple-zeta basis, and MP2 in that and a quadruple-zeta one, in PySCF, 2 runs (5 to 7 atoms): 273 to 516 s each on 8 vCPUs (AMD EPYC, Intel Xeon).", "CCSD(T) in a triple-zeta basis, and MP2 in that and a quadruple-zeta one, in PySCF, 2 runs (2 to 4 atoms): 4 to 7 s each on 4 vCPUs (AMD EPYC)."]}